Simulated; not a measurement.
{"series": "Adsorption of the compounds MCl4 on bare β-Si₃N₄(0001), beyond DFT", "what_changes": "the central atom M", "about": "These values are gathered from the members' own records, and the series may have further members that aren't given here. A pair of members is compared in the methods that have both. The methods disagree on it if two put it in opposite orders, each by more than any stated margin, and it's otherwise too close to tell if one is within that margin. Signs are counted likewise. A percentage is null where the mean size is within the margin. Agreement between methods doesn't show that they're right.", "quantities": [{"quantity": "adsorption energy, in eV", "methods_and_checks": ["Plane-wave PAW DFT, with one adsorbate in a periodic slab's cell. A learned potential proposed the poses, r²SCAN+rVV10 relaxed the best, and the other functionals took its lowest structure, which they relaxed again on metals and left as it was elsewhere, so another form may be lower in them. Each value is for the lowest structure found in which the adsorbate stays whole, counted from the clean slab and the free adsorbate, and is negative for binding. A member that reacted in every start, or in effect in its lowest structure, is missing. Reactions weren't searched for and no barrier was calculated, so a member with no remark on a lower product may be only metastable too. Members can also differ in their cell, as each one's coverage shows, and unlike surfaces in their slab's thickness and in how fully they're ended. The methods beyond DFT are single points on r²SCAN+rVV10's structures. The RPA takes the whole slab and PBEsol's orbitals, and rSE adds renormalised single excitations. A CCSD(T)-corrected value is RPA+rSE's on the slab, or failing that r²SCAN+rVV10's, plus CCSD(T)'s difference from it on a capped cluster."], "members": [{"member": "SiCl4", "note": "0.7 per nm²; Si bonded to the surface's N at 1.72 Å; counted from a metastable form of the clean slab; the search also met a lower product of a reaction, at -3.32 eV in r²SCAN+rVV10; in r²SCAN+rVV10 its class is unchecked against measurements; in RPA+rSE its class is unchecked against measurements", "RPA+rSE": -2.72, "RPA": -2.51, "r²SCAN+rVV10": -2.9, "rev-vdW-DF2": -2.62, "RPBE-D3": -2.29, "HSE06-D3": -3.26, "ωB97M-V": -2.96}, {"member": "HfCl4", "note": "0.7 per nm²; Hf bonded to the surface's N at 2.21 Å, with 3 Hf–Cl bonds much stretched; counted from a metastable form of the clean slab; in r²SCAN+rVV10 its class is unchecked against measurements; its own record has a doubt; in CCSD(T) its class is unchecked against measurements; a value beyond DFT has a doubt", "CCSD(T)-corrected": -5.92, "RPA+rSE": -5.78, "RPA": -5.72, "r²SCAN+rVV10": -5.81, "rev-vdW-DF2": -5.25, "RPBE-D3": -4.82, "HSE06-D3": -6.36, "ωB97M-V": -6.16}], "agreement": {"margin": 0.05, "all methods": {"on_each_member's_sign": {"agree": 2, "disagree": 0}, "on_each_pair's_order": {"agree": 1, "disagree": 0}}, "RPA against RPA+rSE": {"on_each_member's_sign": {"agree": 2, "disagree": 0}, "on_each_pair's_order": {"agree": 1, "disagree": 0}, "mean_difference": 0.135, "mean_absolute_difference_as_percent_of_the_mean_size": 3.2, "mean_absolute_difference_in_changes_between_members_as_percent_of_their_mean_size": 4.9}, "r²SCAN+rVV10 against RPA+rSE": {"on_each_member's_sign": {"agree": 2, "disagree": 0}, "on_each_pair's_order": {"agree": 1, "disagree": 0}, "mean_difference": -0.105, "mean_absolute_difference_as_percent_of_the_mean_size": 2.5, "mean_absolute_difference_in_changes_between_members_as_percent_of_their_mean_size": 4.9}, "rev-vdW-DF2 against RPA+rSE": {"on_each_member's_sign": {"agree": 2, "disagree": 0}, "on_each_pair's_order": {"agree": 1, "disagree": 0}, "mean_difference": 0.315, "mean_absolute_difference_as_percent_of_the_mean_size": 7.4, "mean_absolute_difference_in_changes_between_members_as_percent_of_their_mean_size": 14.1}, "RPBE-D3 against RPA+rSE": {"on_each_member's_sign": {"agree": 2, "disagree": 0}, "on_each_pair's_order": {"agree": 1, "disagree": 0}, "mean_difference": 0.695, "mean_absolute_difference_as_percent_of_the_mean_size": 16.4, "mean_absolute_difference_in_changes_between_members_as_percent_of_their_mean_size": 17.3}, "HSE06-D3 against RPA+rSE": {"on_each_member's_sign": {"agree": 2, "disagree": 0}, "on_each_pair's_order": {"agree": 1, "disagree": 0}, "mean_difference": -0.56, "mean_absolute_difference_as_percent_of_the_mean_size": 13.2, "mean_absolute_difference_in_changes_between_members_as_percent_of_their_mean_size": 1.3}, "ωB97M-V against RPA+rSE": {"on_each_member's_sign": {"agree": 2, "disagree": 0}, "on_each_pair's_order": {"agree": 1, "disagree": 0}, "mean_difference": -0.31, "mean_absolute_difference_as_percent_of_the_mean_size": 7.3, "mean_absolute_difference_in_changes_between_members_as_percent_of_their_mean_size": 4.6}}}]}